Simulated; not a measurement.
{"formula": "MgCo2In5", "space_group": "P4_2/m", "property": "magnetocrystalline anisotropy and orbital moments", "method": {"name": "r²SCAN with spin–orbit coupling, in the projected form, by second variation, summed by tetrahedra, without the spins' canting", "program": "dft", "known_error": "On 20 ferromagnetic metals in our tests, given their measured structures and orders, it had the measured easy direction for 16 and the anisotropy constant within a factor of two for 10, but another order can reverse its sign. r²SCAN has no unique form for spins that can tilt. On 60 random magnets with small cells, in the DFT code but with smearing, older PAW data and coarser k-meshes, the spin–orbit part in its multicollinear form, which we trust less, differed from the projected form's by a median of 21%, and had the other sign for 6."}, "notes": ["The anisotropy is for 0 K, and includes the dipolar energy. We haven't tested the orbital moments against measurements.", "An element's sites are numbered as they come in the structure.", "The remaining notes are on the crystal's structure and ground state.", "r²SCAN can give a metal moments that are too large, or that the real one lacks, and can choose the wrong order."], "structure": {"cell": {"a": 6.846, "c": 6.865}, "sites": [["Mg", "2a", 0, 0, 0], ["Co", "4j", 0.1527, 0.3558, 0], ["In", "2b", 0.5, 0.5, 0], ["In", "8k", 0.1481, 0.665, 0.2423]], "relaxed_in": "r²SCAN", "starting_structure": "a guess, made by putting other elements into another crystal's structure, and relaxing or resizing it with learned potentials"}, "values": {"anisotropy_constant_MJ_per_m3": -0.16, "anisotropy_energy_meV_per_magnetic_atom": -0.082, "easy_plane_at_right_angles_to": "c", "direction_is_clear_of_the_k_point_error": true, "spin_magnetisation_T": 0.07, "orbital_moments_μB": {"spins along c": {"Co": 0.034, "In1": -0.001}, "spins along a": {"Co": 0.044, "In1": 0.002}}}, "ground_state": {"method": "r²SCAN", "program": "dft", "energy_above_hull_meV_per_atom": 0, "magnetic_order": "ferromagnetic"}, "notes_on_the_results": {"notes": ["Spin–orbit coupling is added to the collinear state by second variation. In r²SCAN the spin moments within atomic spheres are Co 0.61 μB.", "The spins lie in the plane at right angles to c. Along c they cost 0.082 meV per magnetic atom more, so K = −0.164 MJ/m³, to within about 0.011 from the k-points and how they are summed.", "In meV per magnetic atom, the energy along a less that along c is made of −0.079 from spin–orbit coupling in second variation with smearing, −0.003 from removing the smearing and +0.000 from the dipolar fields between the atoms (without a sample's shape). Half the change in each element's spin–orbit energy is Mg −0.001, Co −0.027, In −0.050. That splits what two elements cause together equally between them, and would add up to the first part if second order were exact.", "Orbital moments are means over a site's atoms, projected on orthogonalised (Löwdin) atomic orbitals, in second variation, and positive where parallel to the atom's spin.", "The anisotropy field 2|K|/M would be 5.7 T, but no field, magnetic hardness or energy product is given as a value where μ₀M is under 0.2 T.", "The dipolar part is summed over the spin density of the run without spin–orbit coupling. It leaves out each atom's field on itself, taking an atom to be all the points that lie nearest to it.", "In its projected form, r²SCAN sees the spin density only along the direction that is being tested, so a tilt of the spins away from that direction has no exchange field. Symmetry lets the spins cant when they lie along some of these directions. The projected form leaves out the energy of that canting, which can exceed the whole anisotropy, and reverse its sign.", "The finest k-mesh has 1,024 points. The directions' energies are summed on it by tetrahedra, which have no smearing but converge more slowly with the k-mesh. The density, the spin and orbital moments and the elements' shares have a Gaussian smearing of 0.1 eV. The PAW data and the cutoff, of 561 eV, are the defaults of the DFT code."]}, "run_times": {"this_property": ["r²SCAN single point (16 atoms, 128 k-points, spin-polarised): 33 s on 8 vCPUs (Intel Xeon).", "NumPy and SciPy, dipolar sum over the spin density: 11 s on 8 vCPUs (Intel Xeon).", "r²SCAN single point with force-theorem magnetic anisotropy, continued from the converged state (16 atoms, 128 k-points, 1,024-point k-mesh for the non-self-consistent bands, spin-polarised): 9.4 min on 8 vCPUs (Intel Xeon).", "Together these used 81 vCPU-minutes."]}}